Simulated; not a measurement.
{"series": "Adsorption of the hydrides of C, N, O and F on amorphous Al₂O₃ with 7.2 F per nm²", "what_changes": "the element", "about": "These values are gathered from the members' own records, and the series may have further members that aren't given here. A pair of members is compared in the methods that have both. The methods disagree on it if two put it in opposite orders, each by more than any stated margin, and it's otherwise too close to tell if one is within that margin. Signs are counted likewise. A percentage is null where the mean size is within the margin. Agreement between methods doesn't show that they're right.", "quantities": [{"quantity": "adsorption energy, in eV", "methods_and_checks": ["Plane-wave PAW DFT, with one adsorbate in a periodic slab's cell. A learned potential proposed the poses, r²SCAN+rVV10 relaxed the best, and the other functionals took its lowest structure, which they relaxed again on metals and left as it was elsewhere, so another form may be lower in them. Each value is for the lowest structure found in which the adsorbate stays whole, counted from the clean slab and the free adsorbate, and is negative for binding. A member that reacted in every start, or in effect in its lowest structure, is missing. Reactions weren't searched for and no barrier was calculated, so a member with no remark on a lower product may be only metastable too. Members can also differ in their cell, as each one's coverage shows, and unlike surfaces in their slab's thickness and in how fully they're ended."], "members": [{"member": "CH4", "note": "0.9 per nm²; no bond to the surface; counted from a metastable form of the clean slab; its class is unchecked against measurements", "r²SCAN+rVV10": -0.28, "rev-vdW-DF2": -0.22, "RPBE-D3": -0.23, "HSE06-D3": -0.28, "ωB97M-V": -0.29}, {"member": "NH3", "note": "0.9 per nm²; N bonded to the surface's Al at 2.00 Å, with 1 Al–F bond of the slab opened; counted from a metastable form of the clean slab; its class is unchecked against measurements", "r²SCAN+rVV10": -1.74, "rev-vdW-DF2": -1.66, "RPBE-D3": -1.65, "HSE06-D3": -1.72, "ωB97M-V": -1.72}, {"member": "H2O", "note": "0.9 per nm²; O bonded to the surface's Al at 1.95 Å, hydrogen-bonded, with 1 Al–F bond of the slab opened; counted from a metastable form of the clean slab; its class is unchecked against measurements", "r²SCAN+rVV10": -1.39, "rev-vdW-DF2": -1.27, "RPBE-D3": -1.21, "HSE06-D3": -1.32, "ωB97M-V": -1.35}, {"member": "HF", "note": "0.9 per nm²; F bonded to the surface's Al at 1.91 Å, hydrogen-bonded, with 1 Al–F bond of the slab opened; counted from a metastable form of the clean slab; the search also met a lower product of a reaction, at -1.89 eV in r²SCAN+rVV10; its class is unchecked against measurements", "r²SCAN+rVV10": -1.0, "rev-vdW-DF2": -0.91, "RPBE-D3": -0.79, "HSE06-D3": -0.89, "ωB97M-V": -0.9}], "agreement": {"margin": 0.05, "all methods": {"on_each_member's_sign": {"agree": 4, "disagree": 0}, "on_each_pair's_order": {"agree": 6, "disagree": 0}}, "rev-vdW-DF2 against r²SCAN+rVV10": {"on_each_member's_sign": {"agree": 4, "disagree": 0}, "on_each_pair's_order": {"agree": 6, "disagree": 0}, "mean_difference": 0.0875, "mean_absolute_difference_as_percent_of_the_mean_size": 7.9, "mean_absolute_difference_in_changes_between_members_as_percent_of_their_mean_size": 4.0}, "RPBE-D3 against r²SCAN+rVV10": {"on_each_member's_sign": {"agree": 4, "disagree": 0}, "on_each_pair's_order": {"agree": 6, "disagree": 0}, "mean_difference": 0.133, "mean_absolute_difference_as_percent_of_the_mean_size": 12.0, "mean_absolute_difference_in_changes_between_members_as_percent_of_their_mean_size": 11.9}, "HSE06-D3 against r²SCAN+rVV10": {"on_each_member's_sign": {"agree": 4, "disagree": 0}, "on_each_pair's_order": {"agree": 6, "disagree": 0}, "mean_difference": 0.05, "mean_absolute_difference_as_percent_of_the_mean_size": 4.5, "mean_absolute_difference_in_changes_between_members_as_percent_of_their_mean_size": 8.0}, "ωB97M-V against r²SCAN+rVV10": {"on_each_member's_sign": {"agree": 4, "disagree": 0}, "on_each_pair's_order": {"agree": 6, "disagree": 0}, "mean_difference": 0.0375, "mean_absolute_difference_as_percent_of_the_mean_size": 3.9, "mean_absolute_difference_in_changes_between_members_as_percent_of_their_mean_size": 7.3}}}]}